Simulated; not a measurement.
{"property": "local vibrational modes of a defect", "host": "wurtzite AlN", "formula": "AlN", "defect": "B on a site of Al paired with a vacancy of N", "symbol": "B_Al–v_N", "charge": "+3", "space_group_of_the_host": "P6_3mc", "series": ["Local modes of B on a site of Al paired with another defect, in wurtzite AlN", "Local modes of B_Al–v_N in wurtzite AlN, by charge", "Local modes of B_Al–v_N(+3) across hosts"], "method": "Every value is calculated by DFT, and not measured, in the plane-wave PAW program VASP 6.6.1, and is in the meta-GGA r²SCAN unless it's under another method's name. The cell has 72 sites, on the lattice of r²SCAN in our DFT code, with one mean-value k-point, a cutoff of 500 eV and the PAW files Al, B_GW and N_GW_new. Its charge has a uniform background, and its forces no correction for that. Each run began with a rough one in PBEsol, from neutral atoms, whose mismatch in charge can set off a BRMIX warning there. The form and spin that it starts from were the lowest at this charge in HSE06, in a search of many sites, shapes and spins in our DFT code, on an earlier build, in which this charge is stable for some Fermi levels. That leaves out states whose carrier spreads into the host's bands. Such a search misses a lower form in about 4% of cases. r²SCAN relaxed that start, and moved the light atom (B#1) by ±0.02 Å along three axes. The other force constants began as the perfect supercell's in r²SCAN, with guessed springs for new bonds. Those that a local mode needs were then calculated, by further moves along it, until at least 95% of it lay along calculated moves. That analysis is by our own code. To compare methods, the screened hybrid HSE06 and the GGAs PBEsol and RPBE were each set to relax the defect in that cell, and to move it there along the highest of those modes, up to three (only the highest of a degenerate set), allowing for a small change in their shape. All keep that one lattice. Each method's own would change its values. There is no dispersion term, spin–orbit coupling, temperature or zero-point expansion of the lattice.", "lab_check": "For modes of heavier atoms, r²SCAN passed a check against 45 measured lines in semiconductors, with none in an oxide. It found no mode for one. Its harmonic values of the rest were 2.0% off on average and 9% at worst, and its changes between defects in one host were 8% off, with the right sign in 269 of the 270 that were over 3%. HSE06 was about 2% off, and PBEsol and RPBE 3 to 4% too low. Over both H and heavier atoms, 45 isotope shifts were 4.6% off. Most of the measured lines were read in abstracts, reviews and tables, and no mode in a gap of the host's bands was among them.", "known_error": "In 95 defects in oxides, nitrides and other crystals with wide gaps, a cell of about twice this size changed local modes by 0.5% on average and 2.6% at most, but for one that relaxed otherwise. A 2×2×2 k-mesh changed those of about 120 defects by 0.2% on average and 3% at most. Harder PAW files at 950 eV changed 115 defects' modes by 0.5% on average and 7% at most. Moving every atom changed three defects' by at most 0.2%. A mode near a band's edge can count as local in one cell and not in another, and one can be missed if it's weakly localised, above all in a gap, or if it lies mostly on a displaced neighbour. Under 1,000 cm⁻¹ HSE06's values, which come from its forces, are now and then rough. ", "definitions": "A local mode here lies outside the perfect crystal's phonon bands (over 1% above their top, or in a gap and 2.5% clear of them), and has at least 30% of its kinetic energy on the light atoms and their neighbours. The defect's other atoms may have modes of their own, which are given apart, and only where they were calculated and lie over 2% above the bands. The point group is that of the atoms within about 3 Å of the defect, to 0.05 Å. Modes that it makes degenerate are given as one, at their mean, since the cell's shape and its k-points can split them, and can lower the point group too. Wavenumbers are harmonic unless they're called anharmonic, and are for each element's commonest isotope. Whether a mode shows in infrared absorption or Raman scattering isn't calculated. A light atom's force constants and own wavenumbers are with every other atom held, along its three principal axes, and aren't lines of a spectrum. Its quartiles are those of the wavenumbers among which its kinetic energy along that axis is shared once all atoms move. Inside the host's bands these are rough, since they rest mostly on the perfect crystal's force constants, and are no sharp lines. A small v is a vacancy.", "structure_in_r²SCAN": {"shape": "One B lies 0.52 Å from a 4-fold site of Al, with 3 N at 1.52 to 1.54 Å. A 4-fold site of N is empty, 2.40 Å from the B.", "point_group": "Cs", "atoms_Å": {"B#1": "0.000 0.000 0.000", "N#2": "0.370 1.313 -0.677", "N#3": "-0.957 -0.977 -0.675", "N#4": "0.370 -0.213 1.475"}, "largest_force_left_eV/Å": 0.004}, "electrons_in_r²SCAN": {"net_spin_μB": 0, "least_gap_within_one_spin_at_the_k_point_eV": 3.1, "energies_of_other_net_spins_above_it_unrelaxed_eV": {"2 μB": 3.01}}, "top_of_the_host's_phonon_bands_in_r²SCAN": "898 cm⁻¹, from the force constants of a perfect cell of 160 sites. Those lack the long-range field of the longest longitudinal optical waves, which may lie higher, or in a gap. Without that field a gap among the optical bands can also close, and a mode in it then isn't listed.", "local_modes": [{"r²SCAN_wavenumber_cm⁻¹": 977, "degeneracy": 1, "lies": "9% above the host's phonon bands", "shares_of_its_kinetic_energy": {"B#1": 0.58, "N#2": 0.13, "N#3": 0.1, "N#4": 0.02}, "moves_for_a_longest_of_1": {"B#1": "-0.46 -0.88 0.11", "N#2": "0.17 0.36 -0.15", "N#3": "0.18 0.30 0.08", "N#4": "0.07 0.16 -0.04"}, "changes_of_bonds_with_those_moves": {"B#1–N#2": 1.34, "B#1–N#3": -1.14, "B#1–N#4": -0.16}, "direction_of_B#1's_move": "84° from the c axis", "isotopes_in_r²SCAN": [{"change": "¹⁰B in place of ¹¹B at B#1", "wavenumber_cm⁻¹": 1005, "shift_cm⁻¹": 28.7}], "by_method_cm⁻¹": {"r²SCAN": 977, "HSE06": 1005, "PBEsol": 993, "RPBE": 990}, "methods'_range_as_%_of_their_mean": 2.9}, {"r²SCAN_wavenumber_cm⁻¹": 952, "degeneracy": 1, "lies": "6% above the host's phonon bands, but so near them that the longest longitudinal optical waves, which the cell lacks, may reach it", "shares_of_its_kinetic_energy": {"B#1": 0.54, "N#4": 0.1, "N#3": 0.09, "N#2": 0.06}, "moves_for_a_longest_of_1": {"B#1": "-0.37 0.06 -0.93", "N#2": "0.03 -0.12 0.26", "N#3": "0.17 0.12 0.29", "N#4": "0.14 -0.05 0.34"}, "changes_of_bonds_with_those_moves": {"B#1–N#2": -0.58, "B#1–N#3": -0.92, "B#1–N#4": 1.36}, "direction_of_B#1's_move": "22° from the c axis", "isotopes_in_r²SCAN": [{"change": "¹⁰B in place of ¹¹B at B#1", "wavenumber_cm⁻¹": 979, "shift_cm⁻¹": 26.4}], "by_method_cm⁻¹": {"r²SCAN": 952, "HSE06": 980, "PBEsol": 968, "RPBE": 965}, "methods'_range_as_%_of_their_mean": 2.9}], "light_atoms_in_r²SCAN": [{"atom": "B#1", "neighbours_Å": {"N#2": 1.523, "N#3": 1.525, "N#4": 1.536}, "principal_axes": [{"axis": "-0.48 -0.88 0.06", "force_constant_eV/Å²": 27.8, "own_wavenumber_cm⁻¹": 829, "quartiles_cm⁻¹": [520, 980, 980]}, {"axis": "0.35 -0.12 0.93", "force_constant_eV/Å²": 26.2, "own_wavenumber_cm⁻¹": 804, "quartiles_cm⁻¹": [510, 950, 950]}, {"axis": "0.81 -0.47 -0.36", "force_constant_eV/Å²": 19.0, "own_wavenumber_cm⁻¹": 686, "quartiles_cm⁻¹": [510, 760, 790]}]}], "bonds_by_method_Å": {"mean from B#1 to N#2, N#3 and N#4": {"r²SCAN": 1.528, "HSE06": 1.523, "PBEsol": 1.523, "RPBE": 1.525}}, "host_crystal": {"primitive_cell_Å": ["3.1071 0.0000 0.0000", "-1.5536 2.6908 0.0000", "0.0000 0.0000 4.9789"], "supercell_matrices": {"72 sites": [[-3, -1, -1], [3, 1, -1], [0, -3, 1]]}}, "run_times": ["r²SCAN relaxation, force constants and local modes, in VASP, in the small cell (71 atoms): 2,177 s on 16 vCPUs (AMD EPYC).", "HSE06 relaxation and displacements, in VASP, in the small cell (71 atoms): 1,044 s on 16 vCPUs (AMD EPYC).", "PBEsol relaxation and displacements, in VASP, in the small cell (71 atoms): 238 s on 16 vCPUs (Intel Xeon).", "RPBE relaxation and displacements, in VASP, in the small cell (71 atoms): 206 s on 16 vCPUs (Intel Xeon).", "r²SCAN single point at another spin, in VASP, in the small cell (71 atoms): 95 s on 16 vCPUs (Intel Xeon)."]}